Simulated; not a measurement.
{"material": "I4₁/a SrMoO₄(001) on I4₁/a BaWO₄(001)", "family": "junctions of semiconductors and insulators", "design": {"substrate": "BaWO4", "film": "SrMoO4", "fit": 1}, "method": "One abrupt interface between two stoichiometric slabs in vacuum, at 0 K, with the film strained to the substrate. Each crystal was relaxed beforehand in r²SCAN+rVV10 in VASP. The learned potential PET-MAD ranked its faces and endings, and with D3 chose the arrangement, and but for a ferromagnet set the film's thinning and inner displacements and each slab's far face, which DFT holds as they are. r²SCAN+rVV10 in our DFT code (PAW, 480 eV, dipole correction) relaxed up to 6 Å on each side of the interface, and the same atoms of each slab alone, for up to three pairs of endings. The values are those of the pair with the highest work of separation less what its two cuts cost in the potential. Band edges are those of the unstrained bulk crystals in HSE06, plus any spin–orbit shift from r²SCAN in VASP, lined up by the atoms' potentials in each slab's middle, and followed to the interface along any field there.", "check_against_measurements": {"summary": "The valence offsets were compared with published measurements on 103 pairs, whatever face was measured, and the conduction offsets on 40, many of them derived from measured gaps. They were 0.91 and 0.93 eV off (root mean square). Half of the valence offsets were within 0.38 eV, but 19 missed by over 1 eV, and the worst by 3.9 eV. Sorted afterwards, those with a face that is said to be made neutral by a partly filled plane, or with a warning of a field, did no better than predicting no change, and those with a gap of over 6 eV were about 1.2 eV off. The work and the dipole are unchecked. About a fifth of the library was added after this comparison: most of its magnets, ordered alloys and semimetals, every crystal of over 24 atoms, and those with Pr, Nd or a noble gas.", "properties": {"valence offset": {"bar": "missed, with a mean error in a change of 0.92 eV, against a bar of 0.35 and 1.76 for predicting no change", "least_change_taken_as_resolved": "0.95 eV"}, "conduction offset": {"bar": "missed, with a mean error in a change of 0.70 eV, against a bar of 0.35 and 1.42 for predicting no change", "least_change_taken_as_resolved": "0.95 eV"}}}, "known_limit": "Our DFT code often warns that a k-mesh, which is shifted off Γ, lacks the crystal's symmetry. For 107 bulk crystals with that warning, the HSE06 gaps were within 0.1 eV of VASP's. Its effect on the slabs is untested.", "warnings": ["Nothing tests whether the two crystals would react, or whether this interface could be grown. Other faces, endings or oxygen contents can give very different values."], "substrate": {"formula": "BaWO4", "space_group": "I4_1/a", "lattice_lengths_A": [5.609, 5.609, 12.56], "face": "(001)", "cells_in_the_ending": 1, "outer_planes_before_relaxing": "O₂, BaW at 1.0 Å, O₂ at 2.0 Å", "hse06_gap_eV": 6.22, "spin_orbit_coupling_included": true, "bare_ionisation_energy_eV": 8.03, "bare_electron_affinity_eV": 1.81}, "film": {"formula": "SrMoO4", "space_group": "I4_1/a", "lattice_lengths_A": [5.392, 5.392, 11.893], "face": "(001)", "cells_in_the_ending": 1, "outer_planes_before_relaxing": "O₂, SrMo at 1.0 Å, O₂ at 2.0 Å, O₂ at 3.0 Å", "hse06_gap_eV": 5.18, "spin_orbit_coupling_included": true, "bare_ionisation_energy_eV": 8.23, "bare_electron_affinity_eV": 3.05}, "fit": "1 cell of SrMoO₄(001) on 1 of BaWO₄(001), with [100] along [100], in 31.5 Å² and 78 atoms; the film is strained by +4.0% and +4.0% in the plane and −3.5% along its normal", "values": {"valence_offset_eV": 0.14, "conduction_offset_eV": -0.89, "work_of_separation_J_per_m2": 1.27, "shortest_distance_across_A": 2.56, "interface_dipole_eV": 0.35, "alignment": "between types I and II, as the two valence edges are nearly level"}, "standard_errors": {}, "definitions": {"valence_offset_eV": "The film's valence edge less the substrate's.", "conduction_offset_eV": "The film's conduction edge less the substrate's.", "work_of_separation_J_per_m2": "The energy to part the interface into two relaxed slabs, with the film still strained.", "shortest_distance_across_A": "The shortest distance between an atom of the substrate and one of the film.", "interface_dipole_eV": "How far joining raises the film's levels against the substrate's, from where a common vacuum level puts them."}, "search": ["the learned potential PET-MAD, with D3's dispersion, relaxed 32 placings, and has a work of separation of 1.22 J/m² for this one", "BaWO₄ ends, before relaxing and in one cell of its face, in O₂, BaW at 1.0 Å, O₂ at 2.0 Å", "SrMoO₄ ends, before relaxing and in one cell of its face, in O₂, SrMo at 1.0 Å, O₂ at 2.0 Å, O₂ at 3.0 Å"], "other_endings": [], "bonding": "shortest distance across 2.56 Å (Sr–O, the film's atom first); contacts within 1.17 times their covalent radii and 0.7 Å of both atoms' shortest: Sr–O 6.4 per nm² at 2.56 Å, O–Ba 6.4 per nm² at 2.71 Å", "structure": {"cell_A": [[5.609, 0.0, 0.0], [0.0, 5.609, 0.0], [0.0, 0.0, 51.2]], "symbols": "O O Ba W O O O O Ba W O O O O Ba W O O O O Ba W O O O O Ba W O O O O Ba W O O O O Sr Mo O O O O Sr Mo O O O O Sr Mo O O O O Sr Mo O O O O Sr Mo O O O O Sr Mo O O O O Sr Mo O O", "substrate_atoms": 36, "positions_from_the_learned_potential_A": [[1.21, 3.6, 6.69], [4.38, 2.01, 6.69], [2.81, 5.61, 7.61], [5.61, 2.8, 7.69], [4.8, 4.11, 8.64], [0.81, 1.49, 8.63], [3.53, 1.51, 9.76], [2.08, 4.1, 9.76], [0.0, 0.0, 10.75], [2.81, 2.8, 10.75], [1.51, 2.09, 11.75], [4.1, 3.52, 11.75], [4.1, 0.72, 12.89], [1.51, 4.89, 12.89], [0.0, 2.8, 13.89], [2.8, 0.0, 13.89], [2.09, 1.3, 14.89], [3.52, 4.31, 14.89], [0.72, 4.31, 16.03], [4.89, 1.3, 16.03], [2.8, 2.8, 17.03], [0.0, 0.0, 17.03], [4.31, 4.89, 18.03], [1.3, 0.72, 18.03], [1.3, 3.52, 19.17], [4.31, 2.09, 19.17], [2.8, 0.0, 20.2], [0.0, 2.8, 20.16], [4.91, 4.1, 21.16], [0.7, 1.51, 21.16], [3.48, 1.52, 22.38], [2.13, 4.1, 22.38], [5.61, 5.61, 23.32], [2.8, 2.81, 23.4], [1.47, 2.11, 24.36], [4.14, 3.5, 24.37], [0.85, 1.62, 44.51], [4.75, 3.97, 44.51], [2.8, 5.6, 43.52], [5.61, 2.8, 43.54], [4.29, 1.93, 42.64], [1.31, 3.68, 42.65], [1.28, 0.8, 41.67], [4.32, 4.81, 41.68], [2.8, 2.8, 40.73], [5.6, 5.61, 40.73], [4.83, 1.27, 39.75], [0.77, 4.33, 39.75], [3.59, 4.34, 38.82], [2.01, 1.26, 38.82], [5.6, 2.8, 37.84], [2.8, 5.61, 37.85], [1.53, 4.82, 36.87], [4.06, 0.79, 36.87], [4.06, 3.59, 35.95], [1.53, 2.02, 35.95], [5.6, 0.0, 34.98], [2.8, 2.8, 34.98], [2.01, 4.07, 34.0], [3.59, 1.54, 34.0], [0.79, 1.54, 33.08], [4.81, 4.07, 33.08], [2.8, 5.61, 32.1], [5.6, 2.8, 32.11], [4.34, 2.02, 31.13], [1.26, 3.59, 31.13], [1.28, 0.76, 30.2], [4.32, 4.84, 30.19], [2.8, 2.8, 29.24], [5.6, 5.61, 29.23], [4.83, 1.28, 28.26], [0.77, 4.33, 28.26], [3.59, 4.31, 27.33], [2.02, 1.3, 27.33], [5.61, 2.8, 26.35], [2.8, 0.0, 26.39], [1.55, 4.84, 25.4], [4.05, 0.78, 25.4]], "relaxed_positions_A": [[1.21, 3.6, 6.69], [4.38, 2.01, 6.69], [2.81, 5.61, 7.61], [5.61, 2.8, 7.69], [4.8, 4.11, 8.64], [0.81, 1.49, 8.63], [3.53, 1.51, 9.76], [2.08, 4.1, 9.76], [0.0, 0.0, 10.75], [2.81, 2.8, 10.75], [1.51, 2.09, 11.75], [4.1, 3.52, 11.75], [4.1, 0.72, 12.89], [1.51, 4.89, 12.89], [0.0, 2.8, 13.89], [2.8, 0.0, 13.89], [2.09, 1.3, 14.89], [3.52, 4.31, 14.89], [0.72, 4.31, 16.03], [4.89, 1.3, 16.03], [2.8, 2.8, 17.03], [0.0, 0.0, 17.03], [4.31, 4.89, 18.03], [1.3, 0.72, 18.03], [1.3, 3.52, 19.17], [4.31, 2.09, 19.17], [2.8, 0.0, 20.19], [-0.0, 2.81, 20.16], [4.91, 4.1, 21.16], [0.7, 1.51, 21.16], [3.48, 1.52, 22.37], [2.12, 4.1, 22.37], [5.61, 5.61, 23.31], [2.8, 2.81, 23.39], [1.47, 2.11, 24.36], [4.13, 3.5, 24.37], [0.85, 1.62, 44.49], [4.75, 3.97, 44.5], [2.8, 5.6, 43.51], [5.61, 2.8, 43.52], [4.3, 1.93, 42.62], [1.31, 3.68, 42.63], [1.28, 0.8, 41.66], [4.32, 4.8, 41.66], [2.8, 2.8, 40.72], [5.61, 5.61, 40.71], [4.84, 1.27, 39.74], [0.77, 4.33, 39.74], [3.59, 4.34, 38.8], [2.01, 1.26, 38.8], [5.6, 2.8, 37.83], [2.8, 5.61, 37.83], [1.53, 4.82, 36.86], [4.06, 0.79, 36.85], [4.06, 3.59, 35.94], [1.53, 2.02, 35.94], [5.6, 0.0, 34.96], [2.8, 2.8, 34.96], [2.01, 4.07, 33.98], [3.59, 1.54, 33.99], [0.79, 1.54, 33.06], [4.82, 4.07, 33.06], [2.8, 5.61, 32.09], [5.61, 2.8, 32.09], [4.34, 2.02, 31.12], [1.26, 3.59, 31.11], [1.28, 0.77, 30.19], [4.32, 4.84, 30.19], [2.8, 2.8, 29.22], [5.6, 5.61, 29.22], [4.84, 1.28, 28.25], [0.77, 4.33, 28.25], [3.59, 4.32, 27.33], [2.02, 1.29, 27.33], [5.61, 2.8, 26.33], [2.8, 0.0, 26.38], [1.56, 4.83, 25.39], [4.05, 0.78, 25.39]], "largest_force_eV_per_A": 0.034}, "notes_on_the_results": {"warnings": ["In the slab of SrMoO₄, the elements' potentials have shifted from the bulk's by amounts that differ by 0.43 eV, and their mean places its edges."]}, "run_times": ["structure search with the learned potential PET-MAD and D3 (78 atoms): 160 s on 16 vCPUs (AMD EPYC).", "r²SCAN+rVV10 potentials and edges of a bulk crystal in our DFT code, 2 runs (12 atoms): 6 to 10 s each on 16 vCPUs (AMD EPYC, Intel Xeon).", "HSE06 band edges of a bulk crystal in our DFT code, 2 runs (12 atoms): 11 to 25 s each on 16 vCPUs (AMD EPYC, Intel Xeon).", "r²SCAN+rVV10 relaxation of a slab in our DFT code, 3 runs (36 to 78 atoms): 40 to 120 s each on 16 vCPUs (AMD EPYC).", "r²SCAN+rVV10 single point of a slab in our DFT code, 3 runs (36 to 78 atoms): 14 to 44 s each on 16 vCPUs (AMD EPYC, Intel Xeon)."]}